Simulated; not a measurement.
{"property": "segregation of a dopant, solute or vacancy to a planar fault", "host": "Cu", "host_structure": "fcc", "fault": "intrinsic stacking fault on (1 1 1)", "guest": "interstitial C", "series": ["Interstitials at the intrinsic stacking fault on (1 1 1) in fcc Cu"], "definition": "A segregation energy is that of the cell with the guest at a site, less that with it at the reference, 10.3 Å from the fault's middle. A negative one means that the fault binds the guest.", "method": "r²SCAN, with plane waves and PAW, in a fixed periodic cell of 132 sites, in which the faults lie 23 Å apart and the guest 8.8 Å from its images. The learned potential PET-MAD, which knows no charge, relaxed 13 starts, in the empty spheres near the fault and far from it. r²SCAN relaxed every atom from 4 starts, among them the potential's lowest forms, keeping each start's symmetry. The plane waves faded out smoothly about a cutoff of 450 eV, with Gaussian smearing of 0.2 eV, and energies are taken to zero width. It was relaxed on 4×4×1 k-points, and its energy is on 7×7×2. The DFT code's search for lower electronic states ran on each final structure, on the coarser mesh, and included magnetic ones. PBEsol and RPBE repeated the main sites as single points on r²SCAN's structures, at 390 and 390 eV. The structures were scaled by 0.997 for PBEsol and 1.027 for RPBE, which brings the pure host to that functional's own volume. There is no spin–orbit coupling, and no vibration or temperature. Neighbours are listed out to 3.08 Å, or to 1.22 times the nearest one's distance if that is more.", "known_errors": "These segregation energies haven't been checked against measurements. Wider or longer cells, or denser k-meshes, moved the energies of ten substitutional solutes in nonmagnetic elemental metals by 0.005 eV (5%) on average, and at most by 0.02. Larger cells weren't tried in compounds. A search with three times the starts and no symmetry changed one of 13 cases drawn at random, none of them an interstitial, by over 0.01 eV. That was Ni in TiN, by 0.06, which can leave its site in several directions. A metal's expansion is an estimate, corrected by the finer mesh's stress and a guessed stiffness, and can differ by 0.05 Å from its relaxed structure's.", "segregation_energy_on_the_lowest_site_found_in_the_fault's_own_layers_eV": {"r2SCAN": -0.21, "PBEsol": -0.206, "RPBE": -0.166}, "agreement": "The methods agree on the sign. They span 0.044, or 23% of their mean size.", "sites": [{"height_ang": 0.0, "segregation_energy_eV": {"r2SCAN": -0.21, "PBEsol": -0.206, "RPBE": -0.166}, "r2SCAN": {"neighbours_ang": "6 Cu at 1.908", "bader_charge_e": -1.0, "segregation_on_the_coarser_mesh_eV": -0.178}}, {"height_ang": -2.06, "segregation_energy_eV": {"r2SCAN": -0.122}, "r2SCAN": {"neighbours_ang": "6 Cu at 1.905", "bader_charge_e": -1.01, "segregation_on_the_coarser_mesh_eV": -0.099}}, {"height_ang": -4.13, "segregation_energy_eV": {"r2SCAN": -0.016}, "r2SCAN": {"neighbours_ang": "6 Cu at 1.905", "bader_charge_e": -1.01, "segregation_on_the_coarser_mesh_eV": -0.006}}, {"height_ang": -10.33, "role": "the reference", "stands_at_eV": 0.0, "r2SCAN": {"neighbours_ang": "6 Cu at 1.905", "bader_charge_e": -1.01}}], "relaxation_volume_at_the_reference_from_the_cell's_pressure_r2SCAN_ang3": 9.6, "clean_fault_r2SCAN": {"energy_mJ_per_m2": 50.4, "expansion_along_the_normal_ang": 0.01, "volume_for_each_site_ang3": 11.43}, "perfect_crystal_r2SCAN": {"space_group": "Fm-3m (225)", "unstrained_cell_to_which_the_indices_refer": {"a_ang": 3.576, "b_ang": 3.576, "c_ang": 3.576, "alpha": 90.0, "beta": 90.0, "gamma": 90.0}, "bulk_modulus_at_fixed_shape_and_sites_GPa": 162}, "structures_r2SCAN": {"about": "The atoms are those nearest the guest, in Å from it, with z along the fault's normal.", "cell_ang": [[7.585, -4.379, 0.0], [0.0, 8.759, 0.0], [0.0, 0.0, 22.719]], "at_a_height_of_0.0_ang": ["C 0.000 0.000 0.000", "Cu 1.336 0.771 -1.123", "Cu -1.336 -0.771 1.123", "Cu 0.000 -1.543 -1.123", "Cu 1.336 -0.771 1.123", "Cu -1.336 0.771 -1.123", "Cu 0.000 1.543 1.123", "Cu 2.547 1.470 1.050", "Cu -2.547 -1.470 -1.050", "Cu 0.000 -2.941 1.050", "Cu 2.547 -1.470 -1.050", "Cu -2.547 1.470 1.050", "Cu 0.000 2.941 -1.050", "Cu 1.270 0.733 3.156", "Cu -1.270 -0.733 -3.156", "Cu 1.270 -0.733 -3.156", "Cu 0.000 -1.467 3.156", "Cu 0.000 1.467 -3.156", "Cu -1.270 0.733 3.156", "Cu 1.270 -3.667 -1.048", "Cu 2.541 -2.933 1.048", "Cu -2.541 2.933 -1.048", "Cu -1.270 3.667 1.048", "Cu 2.552 1.473 -3.139", "Cu -2.552 -1.473 3.139", "Cu 0.000 -2.946 -3.139", "Cu 2.552 -1.473 3.139", "Cu -2.552 1.473 -3.139", "Cu 0.000 2.946 3.139"], "at_the_reference": ["C 0.000 0.000 0.000", "Cu -1.339 -0.773 -1.112", "Cu 1.339 0.773 1.113", "Cu 0.000 1.546 -1.112", "Cu 1.339 -0.773 -1.112", "Cu 0.000 -1.546 1.113", "Cu -1.339 0.773 1.113", "Cu 2.547 1.471 -1.046", "Cu -2.547 -1.471 1.047", "Cu 0.000 -2.941 -1.046", "Cu 2.547 -1.471 1.047", "Cu -2.547 1.471 -1.046", "Cu 0.000 2.941 1.047", "Cu 0.000 0.000 3.154", "Cu 0.000 0.000 -3.154", "Cu -1.271 3.666 -1.044", "Cu 1.271 -3.666 1.045", "Cu 2.540 -2.934 -1.044", "Cu -2.540 2.934 1.045", "Cu 1.278 2.200 -3.135", "Cu 2.544 0.006 -3.135", "Cu -1.267 -2.207 -3.135", "Cu 1.267 -2.207 -3.135", "Cu -2.544 -0.006 3.135", "Cu -2.544 0.006 -3.135", "Cu -1.278 2.200 -3.135", "Cu 1.267 2.206 3.135", "Cu 2.544 -0.006 3.135", "Cu -1.278 -2.200 3.135", "Cu 1.278 -2.200 3.135"]}, "run_times": ["r²SCAN relaxation of the perfect crystal, in the DFT code (1 atoms): 12 s on 8 vCPUs (AMD EPYC).", "r²SCAN relaxation of a fault, with single points of it and of the perfect crystal, in the DFT code (11 atoms): 221 s on 16 vCPUs (AMD EPYC).", "a search of a guest's sites and forms on the learned potential PET-MAD (132 atoms): 71 s on 16 vCPUs (Intel Xeon).", "r²SCAN runs of the wide cell without a guest, in the DFT code, 2 runs (132 atoms): 49 to 160 s each on 16 vCPUs (AMD EPYC).", "r²SCAN relaxation and single point of a guest at one site, in the DFT code, 4 runs (133 atoms): 801 to 1,076 s each on 16 vCPUs (AMD EPYC).", "PBEsol search for the perfect crystal's volume, in the DFT code (1 atoms): 4 s on 8 vCPUs (AMD EPYC).", "PBEsol single points on r²SCAN's structures, in the DFT code, 2 runs (133 atoms): 240 to 624 s each on 16 vCPUs (AMD EPYC).", "RPBE search for the perfect crystal's volume, in the DFT code (1 atoms): 6 s on 8 vCPUs (AMD EPYC).", "RPBE single points on r²SCAN's structures, in the DFT code, 2 runs (133 atoms): 209 to 336 s each on 16 vCPUs (AMD EPYC)."]}